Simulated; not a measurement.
{"material": "Fd-3m ZnAl₂S₄(110) on P4mm BaTiO₃(110)", "family": "junctions of semiconductors and insulators", "design": {"substrate": "BaTiO3", "film": "ZnAl2S4", "fit": 1}, "method": "One abrupt interface between two stoichiometric slabs in vacuum, at 0 K, with the film strained to the substrate. Indices are on the axes of each space group's standard setting. Each crystal was relaxed beforehand in r²SCAN+rVV10 in VASP. The learned potential PET-MAD ranked its faces and endings, and with D3 chose the arrangement, and but for magnetic metals and some other magnets set the film's thinning and inner displacements and each slab's far face, which DFT holds as they are. r²SCAN+rVV10 in our DFT code (PAW, 480 eV, dipole correction) relaxed up to 6 Å on each side of the interface, and the same atoms of each slab alone, for up to three pairs of endings. The values are those of the pair with the highest work of separation less the cost of its two cuts, which is the potential's less what the bare slabs gain in DFT. Band edges are those of the unstrained bulk crystals in HSE06, plus any spin–orbit shift from r²SCAN in VASP, lined up by the atoms' potentials in each slab's middle, and followed to the interface along any field there.", "check_against_measurements": {"summary": "The valence offsets were compared with published measurements on 103 pairs, whatever face was measured, and the conduction offsets on 40, many of them derived from measured gaps. They were 0.91 and 0.93 eV off (root mean square). Half of the valence offsets were within 0.38 eV, but 19 missed by over 1 eV, and the worst by 3.9 eV. Sorted afterwards, those with a face that is said to be made neutral by a partly filled plane, or with a warning of a field, did no better than predicting no change, and those with a gap of over 6 eV were about 1.2 eV off. The work and the dipole are unchecked. About a fifth of the library was added after this comparison: most of its magnets, ordered alloys and semimetals, every crystal of over 24 atoms, and those with Pr, Nd or a noble gas.", "properties": {"valence offset": {"bar": "missed, with a mean error in a change of 0.92 eV, against a bar of 0.35 and 1.76 for predicting no change", "least_change_taken_as_resolved": "0.95 eV"}, "conduction offset": {"bar": "missed, with a mean error in a change of 0.70 eV, against a bar of 0.35 and 1.42 for predicting no change", "least_change_taken_as_resolved": "0.95 eV"}}}, "known_limit": "Our DFT code often warns that a k-mesh, which is shifted off Γ, lacks the crystal's symmetry. For 107 bulk crystals with that warning, the HSE06 gaps were within 0.1 eV of VASP's. Its effect on the slabs is untested.", "warnings": ["Nothing tests how far the two crystals would react in time, or whether this interface could be grown. Other faces, endings or oxygen contents can give very different values."], "caution": "Some of these results are doubtful; see the notes after them.", "substrate": {"formula": "BaTiO3", "space_group": "P4mm", "lattice_lengths_A": [3.976, 3.976, 4.038], "face": "(110)", "cells_in_the_ending": 1, "outer_planes_before_relaxing": "O, BaTiO at 1.4 Å, O₂ at 2.8 Å (the cut goes through a plane of O₂, and leaves it partly filled, with O)", "on_the_relaxed_bare_face": "each element's outermost atom lies at a depth of 0.0 Å for O, 1.0 Å for Ba and 1.2 Å for Ti", "hse06_gap_eV": 3.28, "r2scan_rvv10_gap_without_spin_orbit_coupling_eV": 2.21, "spin_orbit_coupling_included": true, "bare_ionisation_energy_eV": 6.91, "bare_electron_affinity_eV": 3.62}, "film": {"formula": "ZnAl2S4", "space_group": "Fd-3m", "lattice_lengths_A": [9.982, 9.982, 9.982], "face": "(110)", "cells_in_the_ending": 1, "outer_planes_before_relaxing": "AlS₂, Zn₂Al₂S₄ at 1.9 Å (the cut goes through a plane of Al₂S₄, and leaves it partly filled, with AlS₂)", "on_the_relaxed_bare_face": "each element's outermost atom lies at a depth of 0.0 Å for S, 0.6 Å for Al and 1.6 Å for Zn", "note": "The lattice lengths are the unstrained crystal's, and the bare levels the strained film's.", "hse06_gap_eV": 3.41, "r2scan_rvv10_gap_without_spin_orbit_coupling_eV": 2.87, "spin_orbit_coupling_included": true, "bare_ionisation_energy_eV": 6.92, "bare_electron_affinity_eV": 3.5}, "fit": "1 cell of ZnAl₂S₄(110) on 3 of BaTiO₃(110), with [1-10] along [1-11], in 68.1 Å² and 189 atoms; the film is strained by −0.9% and −2.4% in the plane and +1.3% along its normal", "values": {"valence_offset_eV": 0.72, "conduction_offset_eV": 0.84, "work_of_separation_J_per_m2": 0.89, "shortest_distance_across_A": 1.73, "interface_dipole_eV": 0.72, "alignment": "staggered (type II), with the lower conduction edge in BaTiO₃ and the higher valence edge in ZnAl₂S₄"}, "standard_errors": {}, "definitions": {"valence_offset_eV": "The film's valence edge less the substrate's.", "conduction_offset_eV": "The film's conduction edge less the substrate's.", "work_of_separation_J_per_m2": "The energy to part the interface into two relaxed slabs, with the film still strained.", "shortest_distance_across_A": "The shortest distance between an atom of the substrate and one of the film.", "interface_dipole_eV": "How far joining raises the film's levels against the substrate's, from where a common vacuum level puts them."}, "search": ["the learned potential PET-MAD, with D3's dispersion, relaxed 32 placings, and has a work of separation of 0.95 J/m² for this one", "BaTiO₃ ends, before relaxing and in one cell of its face, in O, BaTiO at 1.4 Å, O₂ at 2.8 Å (the cut goes through a plane of O₂, and leaves it partly filled, with O)", "ZnAl₂S₄ ends, before relaxing and in one cell of its face, in AlS₂, Zn₂Al₂S₄ at 1.9 Å (the cut goes through a plane of Al₂S₄, and leaves it partly filled, with AlS₂)"], "other_endings": [], "bonding": "shortest distance across 1.73 Å (Al–O, the film's atom first); contacts within 1.17 times their covalent radii and 0.7 Å of both atoms' shortest: Al–O 1.5 per nm² at 1.73 Å, S–Ba 4.4 per nm² at 3.00–3.43 Å, S–Ti 1.5 per nm² at 3.05 Å", "structure": {"cell_A": [[4.038, 5.623, 0.0], [-8.076, 5.623, 0.0], [0.0, 0.0, 56.0]], "symbols": "O Ba Ti O O O Ba Ti O O O Ba Ti O O O Ba Ti O O O Ba Ti O O O Ba Ti O O O Ba Ti O O O Ba Ti O O O Ba Ti O O O Ba Ti O O O Ba Ti O O O Ba Ti O O O Ba Ti O O O Ba Ti O O O Ba Ti O O O Ba Ti O O O Ba Ti O O O Ba Ti O O O Ba Ti O O O Ba Ti O O O Ba Ti O O S Al S Zn Zn Al Al S S S S S S Al Al S S Zn Zn Al Al S S S S S S Al Al S S Zn Zn Al Al S S S S S S Al Al S S Zn Zn Al Al S S S S S S Al Al S S Zn Zn Al Al S S S S S S Al Al S S Zn Zn Al Al S S S S S Al S", "substrate_atoms": 105, "positions_from_the_learned_potential_A": [[-2.06, 7.02, 6.78], [-4.04, 5.62, 7.8], [-1.98, 8.22, 8.04], [-4.11, 2.93, 7.96], [-6.12, 4.35, 9.29], [-2.05, 7.08, 9.45], [-4.02, 8.41, 10.8], [-1.93, 5.54, 10.76], [-0.09, 5.61, 10.75], [-2.06, 7.03, 12.18], [-2.06, 9.84, 12.18], [-4.03, 5.62, 13.59], [-1.95, 8.43, 13.59], [-0.08, 8.43, 13.59], [-2.06, 9.84, 14.99], [-2.06, 7.03, 14.99], [-4.03, 8.43, 16.4], [-1.95, 5.62, 16.4], [-0.08, 5.62, 16.4], [-2.06, 7.03, 17.8], [-2.06, 9.84, 17.8], [-4.03, 5.62, 19.21], [-1.95, 8.43, 19.21], [-0.08, 8.43, 19.21], [-6.1, 4.26, 20.64], [-2.06, 7.07, 20.57], [-3.99, 8.45, 21.96], [-1.97, 5.55, 22.08], [-0.11, 5.61, 22.06], [-2.01, 7.11, 23.31], [-6.05, 4.39, 23.47], [-4.16, 5.67, 25.71], [-1.99, 8.22, 24.74], [-4.13, 2.94, 24.88], [-2.06, 7.02, 26.01], [-6.1, 7.02, 6.78], [-4.04, 11.24, 7.8], [-6.02, 8.22, 8.04], [-4.11, 8.55, 7.96], [1.96, 4.35, 9.29], [-6.09, 7.08, 9.45], [0.02, 2.79, 10.8], [-5.97, 5.54, 10.76], [-4.13, 5.61, 10.75], [-6.1, 7.03, 12.18], [1.97, 4.22, 12.18], [-8.06, 5.62, 13.59], [-5.99, 8.43, 13.59], [-4.12, 8.43, 13.59], [1.97, 4.22, 14.99], [-6.1, 7.03, 14.99], [0.01, 2.81, 16.4], [-5.99, 5.62, 16.4], [-4.12, 5.62, 16.4], [-6.1, 7.03, 17.8], [1.97, 4.22, 17.8], [-8.06, 5.62, 19.21], [-5.99, 8.43, 19.21], [-4.12, 8.43, 19.21], [1.97, 4.24, 20.67], [-6.11, 7.1, 20.59], [0.01, 2.82, 22.01], [-5.9, 5.58, 22.06], [-4.09, 5.67, 21.96], [-6.06, 7.12, 23.37], [1.94, 4.39, 23.59], [0.07, 0.14, 24.76], [-5.85, 8.37, 24.69], [-4.0, 8.59, 24.76], [-6.13, 7.44, 26.13], [1.97, 7.02, 6.78], [-0.0, 5.62, 7.8], [-1.98, 2.59, 8.04], [-0.07, 2.93, 7.96], [-2.08, 4.35, 9.29], [-2.05, 1.46, 9.45], [0.02, 8.41, 10.8], [2.1, 5.54, 10.76], [3.95, 5.61, 10.75], [1.97, 7.03, 12.18], [-2.06, 4.22, 12.18], [0.01, 5.62, 13.59], [-1.95, 2.81, 13.59], [-0.08, 2.81, 13.59], [-2.06, 4.22, 14.99], [1.97, 7.03, 14.99], [-4.03, 2.81, 16.4], [2.09, 5.62, 16.4], [3.95, 5.62, 16.4], [1.97, 7.03, 17.8], [-2.06, 4.22, 17.8], [0.01, 5.62, 19.21], [-1.95, 2.81, 19.21], [-0.08, 2.81, 19.21], [-2.06, 4.21, 20.65], [1.96, 7.04, 20.61], [-4.05, 2.82, 22.0], [2.06, 5.59, 22.01], [3.9, 5.66, 22.05], [-2.13, 1.51, 23.38], [-2.17, 4.36, 23.53], [-0.07, 5.58, 25.08], [-2.08, 2.7, 24.73], [-0.28, 2.97, 24.82], [2.02, 6.85, 26.04], [-5.25, 8.03, 49.22], [-3.62, 6.9, 48.42], [-1.71, 5.55, 48.72], [1.67, 3.19, 47.38], [-6.34, 4.6, 46.54], [-0.47, 6.52, 46.89], [-2.2, 4.08, 46.89], [-4.31, 5.35, 46.91], [-0.59, 2.55, 47.18], [-2.38, 8.06, 46.9], [1.51, 5.52, 47.17], [-1.58, 5.46, 45.17], [-3.42, 2.53, 45.51], [-1.5, 1.19, 45.51], [-3.54, 6.83, 45.12], [-5.46, 8.17, 45.15], [-7.67, 5.49, 45.09], [-4.44, 3.23, 43.51], [-0.38, 4.66, 43.34], [-6.57, 6.86, 43.46], [-4.57, 9.63, 43.46], [1.69, 5.51, 43.5], [-2.63, 8.2, 43.43], [-0.53, 2.43, 43.5], [-4.54, 5.53, 43.42], [-7.62, 5.46, 41.82], [-5.47, 8.18, 41.82], [-3.51, 6.82, 41.68], [-1.49, 1.19, 41.68], [-3.45, 2.56, 41.54], [-1.56, 5.46, 41.54], [1.55, 3.27, 39.89], [-6.56, 4.74, 39.89], [-0.48, 6.82, 39.89], [-2.5, 4.01, 39.89], [-4.38, 5.48, 39.89], [-0.62, 2.54, 39.89], [-2.52, 8.08, 39.89], [1.55, 5.55, 39.89], [-1.56, 5.46, 38.24], [-3.45, 2.56, 38.24], [-1.49, 1.19, 38.11], [-3.51, 6.82, 38.11], [-5.47, 8.18, 37.97], [-7.61, 5.46, 37.97], [-4.51, 3.27, 36.32], [-0.5, 4.74, 36.32], [-6.54, 6.82, 36.32], [-4.52, 9.63, 36.32], [1.67, 5.48, 36.32], [-2.64, 8.16, 36.32], [-0.5, 2.46, 36.32], [-4.51, 5.55, 36.32], [-7.62, 5.46, 34.67], [-5.47, 8.18, 34.67], [-3.51, 6.82, 34.53], [-1.49, 1.19, 34.53], [-3.45, 2.56, 34.39], [-1.56, 5.46, 34.39], [1.58, 3.26, 32.7], [-6.44, 4.67, 32.89], [-0.5, 6.82, 32.74], [-2.49, 4.01, 32.76], [-4.37, 5.51, 32.71], [-0.6, 2.51, 32.75], [-2.52, 8.05, 32.74], [1.51, 5.54, 32.74], [-1.56, 5.41, 31.11], [-3.44, 2.61, 31.13], [-1.6, 1.17, 30.96], [-3.42, 6.81, 30.83], [-5.39, 8.22, 30.7], [-7.66, 5.43, 31.06], [-4.34, 3.47, 29.15], [-0.8, 4.68, 29.05], [-6.59, 6.57, 29.37], [-3.98, 9.52, 29.42], [1.3, 5.69, 29.05], [-2.36, 8.04, 29.1], [-0.28, 2.4, 29.35], [-4.56, 5.72, 29.04], [-3.7, 10.93, 27.72], [-1.63, 1.5, 27.7], [-2.41, 3.77, 27.57]], "relaxed_positions_A": [[-2.06, 7.02, 6.78], [-4.04, 5.62, 7.8], [-1.98, 8.22, 8.04], [-4.11, 2.93, 7.96], [-6.12, 4.35, 9.29], [-2.05, 7.08, 9.45], [-4.02, 8.41, 10.8], [-1.93, 5.54, 10.76], [-0.09, 5.61, 10.75], [-2.06, 7.03, 12.18], [-2.06, 9.84, 12.18], [-4.03, 5.62, 13.59], [-1.95, 8.43, 13.59], [-0.08, 8.43, 13.59], [-2.06, 9.84, 14.99], [-2.06, 7.03, 14.99], [-4.03, 8.43, 16.4], [-1.95, 5.62, 16.4], [-0.08, 5.62, 16.4], [-2.06, 7.03, 17.8], [-2.06, 9.84, 17.8], [-4.03, 5.62, 19.21], [-1.95, 8.43, 19.21], [-0.08, 8.43, 19.21], [-6.1, 4.26, 20.64], [-2.06, 7.07, 20.58], [-3.99, 8.45, 21.97], [-1.97, 5.57, 22.07], [-0.1, 5.61, 22.06], [-2.01, 7.12, 23.3], [-6.06, 4.39, 23.48], [-4.16, 5.67, 25.64], [-1.99, 8.22, 24.74], [-4.13, 2.93, 24.87], [-2.06, 7.0, 25.98], [-6.1, 7.02, 6.78], [-4.04, 11.24, 7.8], [-6.02, 8.22, 8.04], [-4.11, 8.55, 7.96], [1.96, 4.35, 9.29], [-6.09, 7.08, 9.45], [0.02, 2.79, 10.8], [-5.97, 5.54, 10.76], [-4.13, 5.61, 10.75], [-6.1, 7.03, 12.18], [1.97, 4.22, 12.18], [-8.06, 5.62, 13.59], [-5.99, 8.43, 13.59], [-4.12, 8.43, 13.59], [1.97, 4.22, 14.99], [-6.1, 7.03, 14.99], [0.01, 2.81, 16.4], [-5.99, 5.62, 16.4], [-4.12, 5.62, 16.4], [-6.1, 7.03, 17.8], [1.97, 4.22, 17.8], [-8.06, 5.62, 19.21], [-5.99, 8.43, 19.21], [-4.12, 8.43, 19.21], [1.97, 4.24, 20.66], [-6.11, 7.09, 20.59], [0.0, 2.82, 22.01], [-5.91, 5.58, 22.05], [-4.09, 5.67, 21.96], [-6.07, 7.12, 23.37], [1.95, 4.4, 23.58], [0.06, 0.14, 24.77], [-5.87, 8.37, 24.69], [-4.01, 8.57, 24.75], [-6.15, 7.45, 26.13], [1.97, 7.02, 6.78], [-0.0, 5.62, 7.8], [-1.98, 2.59, 8.04], [-0.07, 2.93, 7.96], [-2.08, 4.35, 9.29], [-2.05, 1.46, 9.45], [0.02, 8.41, 10.8], [2.1, 5.54, 10.76], [3.95, 5.61, 10.75], [1.97, 7.03, 12.18], [-2.06, 4.22, 12.18], [0.01, 5.62, 13.59], [-1.95, 2.81, 13.59], [-0.08, 2.81, 13.59], [-2.06, 4.22, 14.99], [1.97, 7.03, 14.99], [-4.03, 2.81, 16.4], [2.09, 5.62, 16.4], [3.95, 5.62, 16.4], [1.97, 7.03, 17.8], [-2.06, 4.22, 17.8], [0.01, 5.62, 19.21], [-1.95, 2.81, 19.21], [-0.08, 2.81, 19.21], [-2.06, 4.22, 20.65], [1.96, 7.05, 20.61], [-4.05, 2.83, 22.01], [2.06, 5.6, 22.01], [3.91, 5.66, 22.04], [-2.13, 1.52, 23.37], [-2.16, 4.37, 23.54], [-0.07, 5.58, 25.04], [-2.08, 2.71, 24.72], [-0.26, 2.96, 24.79], [2.02, 6.85, 26.03], [-5.24, 8.03, 49.24], [-3.61, 6.9, 48.43], [-1.7, 5.55, 48.73], [1.68, 3.19, 47.4], [-6.33, 4.6, 46.55], [-0.46, 6.52, 46.9], [-2.2, 4.08, 46.91], [-4.3, 5.35, 46.93], [-0.58, 2.55, 47.19], [-2.37, 8.06, 46.92], [1.52, 5.52, 47.19], [-1.57, 5.46, 45.19], [-3.41, 2.54, 45.53], [-1.49, 1.19, 45.53], [-3.53, 6.83, 45.14], [-5.45, 8.17, 45.17], [-7.66, 5.5, 45.11], [-4.43, 3.23, 43.53], [-0.37, 4.66, 43.35], [-6.56, 6.86, 43.48], [-4.56, 9.63, 43.48], [1.7, 5.51, 43.52], [-2.62, 8.2, 43.44], [-0.52, 2.43, 43.52], [-4.54, 5.53, 43.44], [-7.61, 5.46, 41.83], [-5.46, 8.18, 41.83], [-3.5, 6.82, 41.7], [-1.48, 1.2, 41.7], [-3.44, 2.56, 41.56], [-1.55, 5.46, 41.56], [1.56, 3.27, 39.91], [-6.55, 4.74, 39.91], [-0.47, 6.82, 39.91], [-2.49, 4.01, 39.91], [-4.37, 5.48, 39.91], [-0.61, 2.54, 39.91], [-2.51, 8.08, 39.91], [1.56, 5.55, 39.91], [-1.55, 5.46, 38.26], [-3.44, 2.56, 38.26], [-1.48, 1.2, 38.12], [-3.5, 6.82, 38.12], [-5.46, 8.18, 37.98], [-7.6, 5.46, 37.98], [-4.5, 3.27, 36.34], [-0.49, 4.74, 36.34], [-6.53, 6.82, 36.34], [-4.51, 9.63, 36.33], [1.68, 5.48, 36.34], [-2.63, 8.16, 36.33], [-0.49, 2.46, 36.34], [-4.5, 5.55, 36.34], [-7.61, 5.46, 34.69], [-5.46, 8.18, 34.69], [-3.5, 6.82, 34.55], [-1.48, 1.2, 34.55], [-3.44, 2.56, 34.41], [-1.55, 5.46, 34.41], [1.58, 3.26, 32.71], [-6.45, 4.68, 32.89], [-0.49, 6.83, 32.75], [-2.48, 4.01, 32.78], [-4.36, 5.51, 32.73], [-0.6, 2.51, 32.75], [-2.51, 8.05, 32.75], [1.53, 5.55, 32.75], [-1.56, 5.42, 31.12], [-3.43, 2.61, 31.14], [-1.59, 1.17, 30.95], [-3.42, 6.81, 30.85], [-5.4, 8.23, 30.7], [-7.65, 5.43, 31.05], [-4.35, 3.48, 29.18], [-0.81, 4.69, 29.05], [-6.58, 6.57, 29.35], [-3.96, 9.51, 29.42], [1.3, 5.69, 29.05], [-2.35, 8.02, 29.1], [-0.28, 2.4, 29.32], [-4.54, 5.73, 29.05], [-3.68, 10.9, 27.72], [-1.66, 1.53, 27.69], [-2.42, 3.79, 27.56]], "largest_force_eV_per_A": 0.037}, "notes_on_the_results": {"warnings": ["BaTiO₃'s bare levels, and so the dipole, are those of its partly filled plane, and may be far from a real surface's. So may the line-up, where the crystals hardly bond.", "ZnAl₂S₄'s bare levels, and so the dipole, are those of its partly filled plane, and may be far from a real surface's. So may the line-up, where the crystals hardly bond.", "The joined cell has rearranged, moving an atom of S in ZnAl₂S₄ by 1.6 Å, and another search could end elsewhere.", "Alone, the slab of ZnAl₂S₄ has rearranged, moving an atom of Zn by 1.4 Å. Its bare levels are that slab's, and the work is measured against it."]}, "run_times": ["structure search with the learned potential PET-MAD and D3 (189 atoms): 694 s on 16 vCPUs (AMD EPYC).", "r²SCAN+rVV10 potentials and edges of a bulk crystal in our DFT code, 2 runs (5 to 14 atoms): 7 to 11 s each on 16 vCPUs (Intel Xeon).", "HSE06 band edges of a bulk crystal in our DFT code, 2 runs (5 to 14 atoms): 12 to 14 s each on 16 vCPUs (AMD EPYC, Intel Xeon).", "r²SCAN+rVV10 relaxation of a slab in our DFT code, 3 runs (84 to 189 atoms): 68 to 306 s each on 16 vCPUs (AMD EPYC).", "r²SCAN+rVV10 single point of a slab in our DFT code, 3 runs (84 to 189 atoms): 30 to 384 s each on 16 vCPUs (AMD EPYC, Intel Xeon)."]}